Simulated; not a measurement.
{"material": "P4₂/mnm MgH₂(100) on Cm B₄C(010)", "family": "junctions of semiconductors and insulators", "design": {"substrate": "B4C", "film": "MgH2", "fit": 1}, "method": "One abrupt interface between two stoichiometric slabs in vacuum, at 0 K, with the film strained to the substrate. Indices are on the axes of each space group's standard setting. Each crystal was relaxed beforehand in r²SCAN+rVV10 in VASP. The learned potential PET-MAD ranked its faces and endings, and with D3 chose the arrangement, and but for magnetic metals and some other magnets set the film's thinning and inner displacements and each slab's far face, which DFT holds as they are. r²SCAN+rVV10 in our DFT code (PAW, 480 eV, dipole correction) relaxed up to 6 Å on each side of the interface, and the same atoms of each slab alone, for up to three pairs of endings. The values are those of the pair with the highest work of separation less the cost of its two cuts, which is the potential's less what the bare slabs gain in DFT. Band edges are those of the unstrained bulk crystals in HSE06, plus any spin–orbit shift from r²SCAN in VASP, lined up by the atoms' potentials in each slab's middle, and followed to the interface along any field there.", "check_against_measurements": {"summary": "The valence offsets were compared with published measurements on 103 pairs, whatever face was measured, and the conduction offsets on 40, many of them derived from measured gaps. They were 0.91 and 0.93 eV off (root mean square). Half of the valence offsets were within 0.38 eV, but 19 missed by over 1 eV, and the worst by 3.9 eV. Sorted afterwards, those with a face that is said to be made neutral by a partly filled plane, or with a warning of a field, did no better than predicting no change, and those with a gap of over 6 eV were about 1.2 eV off. The work and the dipole are unchecked. About a fifth of the library was added after this comparison: most of its magnets, ordered alloys and semimetals, every crystal of over 24 atoms, and those with Pr, Nd or a noble gas.", "properties": {"valence offset": {"bar": "missed, with a mean error in a change of 0.92 eV, against a bar of 0.35 and 1.76 for predicting no change", "least_change_taken_as_resolved": "0.95 eV"}, "conduction offset": {"bar": "missed, with a mean error in a change of 0.70 eV, against a bar of 0.35 and 1.42 for predicting no change", "least_change_taken_as_resolved": "0.95 eV"}}}, "warnings": ["B₄C is a small ordered cell, which stands for a crystal whose mixed atoms are usually disordered. Its gap and band edges may differ from a random one's by a few tenths of an eV.", "Real boron carbide's gap is much narrower than any ordered cell's.", "Nothing tests how far the two crystals would react in time, or whether this interface could be grown. Other faces, endings or oxygen contents can give very different values."], "caution": "Some of these results are doubtful; see the notes after them.", "substrate": {"formula": "B4C", "space_group": "Cm", "lattice_lengths_A": [8.747, 5.592, 5.041], "face": "(010)", "cells_in_the_ending": 1, "outer_planes_before_relaxing": "B₂, B₂ at 0.5 Å, B₄C₃ at 1.4 Å, B₂ at 2.3 Å", "on_the_relaxed_bare_face": "each element's outermost atom lies at a depth of 0.0 Å for B and 1.3 Å for C", "hse06_gap_eV": 3.78, "r2scan_rvv10_gap_without_spin_orbit_coupling_eV": 3.19, "spin_orbit_coupling_included": false, "bare_ionisation_energy_eV": 6.06, "bare_electron_affinity_eV": 2.27}, "film": {"formula": "MgH2", "space_group": "P4_2/mnm", "lattice_lengths_A": [4.468, 4.468, 2.988], "face": "(100)", "cells_in_the_ending": 1, "outer_planes_before_relaxing": "H, Mg at 0.9 Å, H at 1.7 Å, H at 2.2 Å", "on_the_relaxed_bare_face": "each element's outermost atom lies at a depth of 0.0 Å for H and 1.0 Å for Mg", "note": "The lattice lengths are the unstrained crystal's, and the bare levels the strained film's.", "hse06_gap_eV": 4.88, "r2scan_rvv10_gap_without_spin_orbit_coupling_eV": 4.37, "spin_orbit_coupling_included": false, "bare_ionisation_energy_eV": 7.31, "bare_electron_affinity_eV": 2.43}, "fit": "6 cells of MgH₂(100) on 2 of B₄C(010), with [010] along [100], in 77.3 Å² and 342 atoms; the film is strained by +1.0% and −4.4% in the plane and +1.9% along its normal", "values": {"valence_offset_eV": -0.93, "conduction_offset_eV": 0.16, "work_of_separation_J_per_m2": 3.03, "shortest_distance_across_A": 1.19, "interface_dipole_eV": 0.32, "alignment": "straddling (type I), with the lower conduction edge in B₄C and the higher valence edge in B₄C"}, "standard_errors": {}, "definitions": {"valence_offset_eV": "The film's valence edge less the substrate's.", "conduction_offset_eV": "The film's conduction edge less the substrate's.", "work_of_separation_J_per_m2": "The energy to part the interface into two relaxed slabs, with the film still strained.", "shortest_distance_across_A": "The shortest distance between an atom of the substrate and one of the film.", "interface_dipole_eV": "How far joining raises the film's levels against the substrate's, from where a common vacuum level puts them."}, "search": ["the learned potential PET-MAD, with D3's dispersion, relaxed 32 placings of 2 pairs of endings, and has a work of separation of 3.27 J/m² for this one", "B₄C ends, before relaxing and in one cell of its face, in B₂, B₂ at 0.5 Å, B₄C₃ at 1.4 Å, B₂ at 2.3 Å", "MgH₂ ends, before relaxing and in one cell of its face, in H, Mg at 0.9 Å, H at 1.7 Å, H at 2.2 Å"], "other_endings": [], "bonding": "shortest distance across 1.19 Å (H–B, the film's atom first); contacts within 1.17 times their covalent radii and 0.7 Å of both atoms' shortest: H–B 6.5 per nm² at 1.19–1.20 Å, Mg–C 5.2 per nm² at 2.25–2.45 Å, Mg–B 3.9 per nm² at 2.36–2.59 Å", "structure": {"cell_A": [[-4.211, 7.666, 0.0], [-5.872, -7.666, 0.0], [0.0, 0.0, 50.4]], "symbols": "B B B B B B B B C C C B B B B B B B B B B B B C C C B B B B B B B B B B B B C C C B B B B B B B B B B B B C C C B B B B B B B B B B B B C C C B B B B B B B B B B B B C C C B B B B B B B B B B B B C C C B B B B B B B B B B B B C C C B B B B B B B B B B B B C C C B B B B B B B B B B B B C C C B B B B B B B B B B B B C C C B B B B B B B B B B B B C C C B B B B H Mg H H Mg H H Mg H H Mg H H Mg H H Mg H H Mg H H Mg H H Mg H H Mg H H Mg H H Mg H H Mg H H Mg H H Mg H H Mg H H Mg H H Mg H H Mg H H Mg H H Mg H H Mg H H Mg H H Mg H H Mg H H Mg H H Mg H H Mg H H Mg H H Mg H H Mg H H Mg H H Mg H H Mg H H Mg H H Mg H H Mg H H Mg H H Mg H H Mg H H Mg H H Mg H H Mg H H Mg H H Mg H H Mg H H Mg H H Mg H H Mg H H Mg H H Mg H H Mg H H Mg H H Mg H", "substrate_atoms": 180, "positions_from_the_learned_potential_A": [[-7.91, -2.79, 6.59], [-6.5, -1.96, 6.58], [-6.5, -3.5, 7.12], [-7.9, -1.26, 7.13], [-2.15, 3.76, 7.89], [-5.41, -2.39, 7.9], [-6.35, -0.84, 7.88], [-1.74, 1.48, 7.64], [-2.98, 5.3, 7.92], [-0.73, 0.56, 8.0], [-2.77, 2.39, 8.0], [-7.94, -1.08, 8.84], [-6.45, -3.66, 8.84], [-5.83, -6.65, 9.25], [-3.51, 1.91, 9.26], [-6.44, -1.91, 9.33], [-7.95, -2.82, 9.34], [-3.52, 0.2, 9.8], [-5.84, -4.94, 9.81], [-5.05, 0.01, 10.7], [-2.5, 1.41, 10.7], [-3.47, 2.93, 10.7], [-3.87, 5.32, 10.75], [-0.86, 1.5, 10.71], [-2.79, 4.38, 10.7], [-5.77, -1.41, 10.7], [-5.84, -4.93, 11.6], [-3.51, 0.19, 11.61], [-7.94, -2.82, 12.06], [-6.44, -1.91, 12.07], [-3.51, 1.92, 12.12], [-5.83, -6.65, 12.14], [-6.45, -3.64, 12.59], [-7.95, -1.1, 12.6], [-2.11, 3.83, 13.5], [-5.44, -2.41, 13.5], [-6.41, -0.89, 13.5], [-1.78, 1.49, 13.5], [-2.96, 5.34, 13.5], [-0.69, 0.56, 13.5], [-2.85, 2.44, 13.5], [-7.95, -1.1, 14.4], [-6.45, -3.64, 14.4], [-5.83, -6.65, 14.85], [-3.51, 1.92, 14.87], [-6.44, -1.91, 14.92], [-7.94, -2.82, 14.93], [-3.51, 0.19, 15.38], [-5.84, -4.93, 15.39], [-5.04, -0.0, 16.29], [-2.51, 1.42, 16.29], [-3.47, 2.94, 16.29], [-3.89, 5.32, 16.29], [-0.86, 1.51, 16.29], [-2.8, 4.39, 16.29], [-5.78, -1.4, 16.29], [-5.84, -4.93, 17.19], [-3.51, 0.19, 17.2], [-7.94, -2.82, 17.65], [-6.44, -1.91, 17.66], [-3.51, 1.92, 17.71], [-5.83, -6.65, 17.73], [-6.45, -3.64, 18.18], [-7.95, -1.1, 18.19], [-7.98, -3.82, 19.09], [-5.44, -2.42, 19.09], [-6.4, -0.91, 19.09], [-1.75, 1.49, 19.04], [-2.96, 5.33, 19.09], [-0.68, 0.54, 19.08], [-2.82, 2.43, 19.07], [-7.94, -1.12, 19.98], [-6.45, -3.64, 20.0], [-5.85, -6.68, 20.43], [-3.49, 1.92, 20.41], [-6.42, -1.91, 20.55], [-7.92, -2.81, 20.56], [-3.51, 0.2, 20.94], [-5.86, -4.94, 20.97], [-5.05, 0.0, 21.85], [-2.51, 1.42, 21.84], [-3.46, 2.98, 21.81], [-3.83, 5.31, 22.08], [-0.87, 1.45, 21.84], [-2.76, 4.38, 21.88], [-5.73, -1.39, 21.89], [-5.84, -5.02, 22.71], [-3.55, 0.31, 22.75], [-3.55, 1.99, 23.21], [-5.86, -6.67, 23.23], [-2.87, -2.79, 6.59], [-5.67, 5.7, 6.58], [-5.67, 4.17, 7.12], [-2.86, -1.26, 7.13], [-7.19, 3.76, 7.89], [-4.58, 5.27, 7.9], [-1.31, -0.84, 7.88], [-6.78, 1.48, 7.64], [-3.81, -2.36, 7.92], [-5.77, 0.56, 8.0], [-7.81, 2.39, 8.0], [-2.9, -1.08, 8.84], [-5.62, 4.01, 8.84], [-5.0, 1.02, 9.25], [-8.55, 1.91, 9.26], [-5.61, 5.76, 9.33], [-2.91, -2.82, 9.34], [-8.56, 0.2, 9.8], [-5.0, 2.72, 9.81], [-5.88, -7.66, 10.7], [-7.54, 1.41, 10.7], [-4.3, -4.74, 10.7], [-4.7, -2.35, 10.75], [-5.9, 1.5, 10.71], [-3.62, -3.28, 10.7], [-4.94, 6.26, 10.7], [-5.01, 2.73, 11.6], [-8.55, 0.19, 11.61], [-2.9, -2.82, 12.06], [-5.61, 5.76, 12.07], [-8.55, 1.92, 12.12], [-5.0, 1.02, 12.14], [-5.62, 4.02, 12.59], [-2.91, -1.1, 12.6], [-7.15, 3.83, 13.5], [-4.61, 5.25, 13.5], [-1.37, -0.89, 13.5], [-6.82, 1.49, 13.5], [-3.79, -2.33, 13.5], [-5.73, 0.56, 13.5], [-7.89, 2.44, 13.5], [-2.91, -1.1, 14.4], [-5.62, 4.02, 14.4], [-5.0, 1.02, 14.85], [-8.55, 1.92, 14.87], [-5.61, 5.76, 14.92], [-2.9, -2.82, 14.93], [-8.55, 0.19, 15.38], [-5.01, 2.73, 15.39], [-4.21, 7.66, 16.29], [-7.55, 1.42, 16.29], [-4.3, -4.73, 16.29], [-4.72, -2.35, 16.29], [-5.9, 1.51, 16.29], [-3.63, -3.28, 16.29], [-4.95, 6.27, 16.29], [-5.01, 2.73, 17.19], [-8.55, 0.19, 17.2], [-2.9, -2.82, 17.65], [-5.61, 5.76, 17.66], [-8.55, 1.92, 17.71], [-5.0, 1.02, 17.73], [-5.62, 4.02, 18.18], [-2.91, -1.1, 18.19], [-2.95, -3.83, 19.09], [-4.61, 5.25, 19.09], [-1.36, -0.91, 19.09], [-6.82, 1.47, 19.05], [-3.8, -2.34, 19.08], [-5.73, 0.55, 19.07], [-7.88, 2.43, 19.08], [-2.9, -1.11, 19.98], [-5.63, 4.04, 19.96], [-5.01, 1.02, 20.41], [-8.56, 1.91, 20.43], [-5.61, 5.74, 20.54], [-2.92, -2.82, 20.54], [-8.56, 0.17, 20.95], [-5.02, 2.76, 20.9], [-4.22, 7.58, 21.86], [-7.56, 1.41, 21.82], [-4.3, -4.72, 21.87], [-4.69, -2.34, 22.06], [-5.91, 1.52, 21.78], [-3.64, -3.29, 21.87], [-4.93, 6.19, 21.9], [-5.03, 2.77, 22.62], [-8.55, 0.19, 22.74], [-8.55, 1.87, 23.23], [-5.1, 1.17, 23.18], [-3.07, -3.69, 43.82], [-4.66, -3.81, 42.86], [-5.94, 1.63, 42.04], [-4.1, -4.78, 41.35], [-6.54, 2.66, 40.56], [-7.47, 1.23, 39.7], [-7.18, 3.78, 39.13], [-4.71, -3.73, 38.29], [-5.89, 1.52, 37.42], [-4.06, -4.87, 36.89], [-6.54, 2.66, 36.02], [-7.46, 1.25, 35.14], [-2.98, -3.86, 34.62], [-4.71, -3.73, 33.74], [-5.89, 1.52, 32.87], [-4.06, -4.87, 32.34], [-6.54, 2.66, 31.47], [-7.46, 1.25, 30.59], [-2.98, -3.86, 30.07], [-4.74, -3.7, 29.2], [-5.91, 1.61, 28.38], [-3.99, -4.73, 27.84], [-6.52, 2.66, 26.9], [-7.49, 1.33, 26.12], [-2.96, -3.52, 25.06], [-4.81, -3.85, 24.87], [-5.77, 0.97, 24.15], [-5.17, 0.14, 43.82], [-6.76, 0.03, 42.86], [-3.84, -2.2, 42.04], [-6.2, -0.95, 41.35], [-4.44, -1.17, 40.56], [-5.36, -2.6, 39.7], [-5.08, -0.05, 39.13], [-6.81, 0.11, 38.29], [-3.78, -2.31, 37.42], [-6.16, -1.03, 36.89], [-4.43, -1.17, 36.02], [-5.36, -2.58, 35.14], [-5.08, -0.03, 34.62], [-6.81, 0.11, 33.74], [-3.78, -2.31, 32.87], [-6.16, -1.03, 32.34], [-4.43, -1.17, 31.47], [-5.36, -2.58, 30.59], [-5.08, -0.03, 30.07], [-6.81, 0.12, 29.17], [-3.73, -2.24, 28.5], [-6.18, -1.08, 27.85], [-4.39, -1.32, 27.07], [-5.18, -2.82, 26.45], [-5.21, -0.47, 25.54], [-6.6, -0.88, 23.94], [-3.14, -0.55, 23.48], [-4.62, 5.25, 43.82], [-2.0, -2.53, 42.86], [-3.28, 2.91, 42.04], [-5.65, 4.16, 41.35], [-3.88, 3.94, 40.56], [-4.81, 2.51, 39.7], [-4.52, 5.06, 39.13], [-2.05, -2.45, 38.29], [-3.23, 2.8, 37.42], [-5.61, 4.08, 36.89], [-3.88, 3.94, 36.02], [-4.8, 2.53, 35.14], [-4.53, 5.08, 34.62], [-2.05, -2.45, 33.74], [-3.23, 2.8, 32.87], [-5.61, 4.08, 32.34], [-3.88, 3.94, 31.47], [-4.8, 2.53, 30.59], [-4.53, 5.08, 30.07], [-2.02, -2.5, 29.23], [-3.24, 2.86, 28.25], [-5.61, 4.17, 27.63], [-3.89, 3.98, 26.69], [-4.81, 2.43, 26.0], [-4.56, 5.16, 25.01], [-6.13, 4.71, 23.43], [-3.07, 2.38, 24.23], [-2.51, 1.42, 43.82], [-4.1, 1.3, 42.86], [-1.18, -0.92, 42.04], [-3.54, 0.33, 41.35], [-1.78, 0.11, 40.56], [-2.7, -1.32, 39.7], [-2.42, 1.23, 39.13], [-4.16, 1.39, 38.29], [-1.12, -1.04, 37.42], [-3.5, 0.24, 36.89], [-1.77, 0.11, 36.02], [-2.7, -1.3, 35.14], [-2.42, 1.25, 34.62], [-4.16, 1.39, 33.74], [-1.12, -1.04, 32.87], [-3.5, 0.24, 32.34], [-1.77, 0.11, 31.47], [-2.7, -1.3, 30.59], [-2.42, 1.25, 30.07], [-4.17, 1.43, 29.18], [-1.16, -1.05, 28.39], [-3.68, 0.35, 27.71], [-1.7, 0.14, 27.05], [-2.81, -0.98, 25.98], [-2.27, 1.48, 25.95], [-3.86, 0.83, 25.45], [-0.63, 0.69, 24.2], [-7.83, -1.14, 43.82], [-3.55, 6.41, 42.86], [-6.49, -3.48, 42.04], [-8.86, -2.23, 41.35], [-7.1, -2.45, 40.56], [-2.15, 3.79, 39.7], [-7.74, -1.33, 39.13], [-3.6, 6.5, 38.29], [-6.44, -3.59, 37.42], [-2.95, 5.35, 36.89], [-7.09, -2.45, 36.02], [-2.15, 3.81, 35.14], [-7.74, -1.31, 34.62], [-3.6, 6.5, 33.74], [-6.44, -3.59, 32.87], [-2.95, 5.35, 32.34], [-7.09, -2.45, 31.47], [-2.15, 3.81, 30.59], [-7.74, -1.31, 30.07], [-3.58, 6.5, 29.16], [-6.51, -3.58, 28.34], [-2.99, 5.38, 27.65], [-7.04, -2.47, 26.81], [-2.26, 4.02, 25.64], [-7.73, -1.21, 25.51], [-9.43, -0.93, 24.75], [-6.24, -2.64, 24.49], [-5.73, -4.97, 43.82], [-1.44, 2.58, 42.86], [-8.6, 0.35, 42.04], [-6.75, -6.06, 41.35], [-4.99, -6.28, 40.56], [-0.04, -0.05, 39.7], [-5.63, -5.16, 39.13], [-1.5, 2.66, 38.29], [-8.55, 0.24, 37.42], [-0.84, 1.52, 36.89], [-4.99, -6.28, 36.02], [-0.04, -0.03, 35.14], [-5.64, -5.14, 34.62], [-1.5, 2.66, 33.74], [-8.55, 0.24, 32.87], [-0.84, 1.52, 32.34], [-4.99, -6.28, 31.47], [-0.04, -0.03, 30.59], [-5.64, -5.14, 30.07], [-1.51, 2.68, 29.19], [-8.53, 0.29, 28.39], [-6.61, -6.23, 28.03], [-4.95, -6.18, 27.02], [-10.04, -0.08, 26.26], [-5.78, -5.04, 25.81], [-7.53, -3.79, 23.74], [-7.99, 2.16, 24.24]], "relaxed_positions_A": [[-7.91, -2.79, 6.59], [-6.5, -1.96, 6.58], [-6.5, -3.5, 7.12], [-7.9, -1.26, 7.13], [-2.15, 3.76, 7.89], [-5.41, -2.39, 7.9], [-6.35, -0.84, 7.88], [-1.74, 1.48, 7.64], [-2.98, 5.3, 7.92], [-0.73, 0.56, 8.0], [-2.77, 2.39, 8.0], [-7.94, -1.08, 8.84], [-6.45, -3.66, 8.84], [-5.83, -6.65, 9.25], [-3.51, 1.91, 9.26], [-6.44, -1.91, 9.33], [-7.95, -2.82, 9.34], [-3.52, 0.2, 9.8], [-5.84, -4.94, 9.81], [-5.05, 0.01, 10.7], [-2.5, 1.41, 10.7], [-3.47, 2.93, 10.7], [-3.87, 5.32, 10.75], [-0.86, 1.5, 10.71], [-2.79, 4.38, 10.7], [-5.77, -1.41, 10.7], [-5.84, -4.93, 11.6], [-3.51, 0.19, 11.61], [-7.94, -2.82, 12.06], [-6.44, -1.91, 12.07], [-3.51, 1.92, 12.12], [-5.83, -6.65, 12.14], [-6.45, -3.64, 12.59], [-7.95, -1.1, 12.6], [-2.11, 3.83, 13.5], [-5.44, -2.41, 13.5], [-6.41, -0.89, 13.5], [-1.78, 1.49, 13.5], [-2.96, 5.34, 13.5], [-0.69, 0.56, 13.5], [-2.85, 2.44, 13.5], [-7.95, -1.1, 14.4], [-6.45, -3.64, 14.4], [-5.83, -6.65, 14.85], [-3.51, 1.92, 14.87], [-6.44, -1.91, 14.92], [-7.94, -2.82, 14.93], [-3.51, 0.19, 15.38], [-5.84, -4.93, 15.39], [-5.04, -0.0, 16.29], [-2.51, 1.42, 16.29], [-3.47, 2.94, 16.29], [-3.89, 5.32, 16.29], [-0.86, 1.51, 16.29], [-2.8, 4.39, 16.29], [-5.78, -1.4, 16.29], [-5.84, -4.93, 17.19], [-3.51, 0.19, 17.2], [-7.94, -2.82, 17.65], [-6.44, -1.91, 17.66], [-3.51, 1.92, 17.71], [-5.83, -6.65, 17.73], [-6.45, -3.64, 18.18], [-7.95, -1.1, 18.19], [-7.97, -3.82, 19.1], [-5.44, -2.41, 19.1], [-6.41, -0.9, 19.09], [-1.78, 1.48, 19.07], [-2.96, 5.34, 19.09], [-0.69, 0.54, 19.07], [-2.83, 2.44, 19.07], [-7.94, -1.12, 19.98], [-6.45, -3.64, 20.0], [-5.85, -6.69, 20.43], [-3.49, 1.92, 20.43], [-6.43, -1.91, 20.55], [-7.93, -2.82, 20.57], [-3.51, 0.19, 20.96], [-5.85, -4.96, 20.99], [-5.04, -0.02, 21.85], [-2.51, 1.42, 21.86], [-3.47, 2.98, 21.84], [-3.86, 5.28, 22.08], [-0.86, 1.44, 21.85], [-2.77, 4.38, 21.9], [-5.77, -1.38, 21.9], [-5.84, -5.02, 22.74], [-3.55, 0.28, 22.76], [-3.56, 1.97, 23.23], [-5.86, -6.68, 23.26], [-2.87, -2.79, 6.59], [-5.67, 5.7, 6.58], [-5.67, 4.17, 7.12], [-2.86, -1.26, 7.13], [-7.19, 3.76, 7.89], [-4.58, 5.27, 7.9], [-1.31, -0.84, 7.88], [-6.78, 1.48, 7.64], [-3.81, -2.36, 7.92], [-5.77, 0.56, 8.0], [-7.81, 2.39, 8.0], [-2.9, -1.08, 8.84], [-5.62, 4.01, 8.84], [-5.0, 1.02, 9.25], [-8.55, 1.91, 9.26], [-5.61, 5.76, 9.33], [-2.91, -2.82, 9.34], [-8.56, 0.2, 9.8], [-5.0, 2.72, 9.81], [-5.88, -7.66, 10.7], [-7.54, 1.41, 10.7], [-4.3, -4.74, 10.7], [-4.7, -2.35, 10.75], [-5.9, 1.5, 10.71], [-3.62, -3.28, 10.7], [-4.94, 6.26, 10.7], [-5.01, 2.73, 11.6], [-8.55, 0.19, 11.61], [-2.9, -2.82, 12.06], [-5.61, 5.76, 12.07], [-8.55, 1.92, 12.12], [-5.0, 1.02, 12.14], [-5.62, 4.02, 12.59], [-2.91, -1.1, 12.6], [-7.15, 3.83, 13.5], [-4.61, 5.25, 13.5], [-1.37, -0.89, 13.5], [-6.82, 1.49, 13.5], [-3.79, -2.33, 13.5], [-5.73, 0.56, 13.5], [-7.89, 2.44, 13.5], [-2.91, -1.1, 14.4], [-5.62, 4.02, 14.4], [-5.0, 1.02, 14.85], [-8.55, 1.92, 14.87], [-5.61, 5.76, 14.92], [-2.9, -2.82, 14.93], [-8.55, 0.19, 15.38], [-5.01, 2.73, 15.39], [-4.21, 7.66, 16.29], [-7.55, 1.42, 16.29], [-4.3, -4.73, 16.29], [-4.72, -2.35, 16.29], [-5.9, 1.51, 16.29], [-3.63, -3.28, 16.29], [-4.95, 6.27, 16.29], [-5.01, 2.73, 17.19], [-8.55, 0.19, 17.2], [-2.9, -2.82, 17.65], [-5.61, 5.76, 17.66], [-8.55, 1.92, 17.71], [-5.0, 1.02, 17.73], [-5.62, 4.02, 18.18], [-2.91, -1.1, 18.19], [-2.94, -3.82, 19.09], [-4.61, 5.25, 19.09], [-1.37, -0.91, 19.1], [-6.82, 1.48, 19.07], [-3.79, -2.32, 19.09], [-5.74, 0.55, 19.07], [-7.89, 2.44, 19.08], [-2.9, -1.11, 19.99], [-5.62, 4.03, 19.97], [-5.0, 1.02, 20.41], [-8.55, 1.92, 20.44], [-5.6, 5.73, 20.55], [-2.91, -2.82, 20.55], [-8.56, 0.18, 20.96], [-5.01, 2.75, 20.91], [-4.23, 7.57, 21.87], [-7.54, 1.44, 21.84], [-4.29, -4.71, 21.88], [-4.71, -2.34, 22.08], [-5.9, 1.54, 21.8], [-3.65, -3.27, 21.89], [-4.95, 6.19, 21.92], [-5.05, 2.78, 22.66], [-8.54, 0.22, 22.71], [-8.54, 1.88, 23.27], [-5.09, 1.14, 23.19], [-3.06, -3.68, 43.91], [-4.65, -3.8, 42.95], [-5.94, 1.64, 42.14], [-4.09, -4.77, 41.44], [-6.54, 2.67, 40.65], [-7.46, 1.24, 39.8], [-7.18, 3.79, 39.23], [-4.71, -3.72, 38.39], [-5.88, 1.53, 37.52], [-4.05, -4.86, 36.99], [-6.53, 2.67, 36.12], [-7.46, 1.26, 35.24], [-2.97, -3.85, 34.71], [-4.71, -3.72, 33.84], [-5.88, 1.53, 32.96], [-4.05, -4.86, 32.44], [-6.53, 2.67, 31.57], [-7.46, 1.26, 30.69], [-2.97, -3.85, 30.16], [-4.73, -3.71, 29.32], [-5.91, 1.62, 28.45], [-4.0, -4.73, 27.92], [-6.53, 2.68, 26.97], [-7.48, 1.32, 26.2], [-2.97, -3.54, 25.14], [-4.81, -3.88, 24.97], [-5.76, 0.95, 24.16], [-5.17, 0.15, 43.91], [-6.76, 0.03, 42.95], [-3.83, -2.19, 42.14], [-6.2, -0.94, 41.44], [-4.43, -1.16, 40.65], [-5.36, -2.59, 39.8], [-5.07, -0.04, 39.23], [-6.81, 0.12, 38.39], [-3.78, -2.3, 37.52], [-6.16, -1.03, 36.99], [-4.43, -1.16, 36.12], [-5.36, -2.57, 35.24], [-5.08, -0.02, 34.71], [-6.81, 0.12, 33.84], [-3.78, -2.3, 32.96], [-6.16, -1.03, 32.44], [-4.43, -1.16, 31.57], [-5.36, -2.57, 30.69], [-5.08, -0.02, 30.16], [-6.8, 0.12, 29.27], [-3.75, -2.24, 28.59], [-6.2, -1.05, 27.88], [-4.4, -1.35, 27.15], [-5.23, -2.82, 26.49], [-5.16, -0.5, 25.55], [-6.52, -0.91, 23.99], [-3.14, -0.56, 23.51], [-4.62, 5.26, 43.91], [-1.99, -2.52, 42.95], [-3.28, 2.92, 42.14], [-5.64, 4.17, 41.44], [-3.88, 3.95, 40.65], [-4.8, 2.52, 39.8], [-4.52, 5.07, 39.23], [-2.05, -2.44, 38.39], [-3.22, 2.81, 37.52], [-5.61, 4.08, 36.99], [-3.87, 3.95, 36.12], [-4.8, 2.54, 35.24], [-4.53, 5.09, 34.71], [-2.05, -2.44, 33.84], [-3.22, 2.81, 32.96], [-5.61, 4.08, 32.44], [-3.87, 3.95, 31.57], [-4.8, 2.54, 30.69], [-4.53, 5.09, 30.16], [-2.02, -2.47, 29.32], [-3.25, 2.88, 28.34], [-5.63, 4.19, 27.7], [-3.9, 4.0, 26.78], [-4.81, 2.46, 26.07], [-4.56, 5.18, 25.09], [-6.17, 4.71, 23.45], [-3.06, 2.32, 24.27], [-2.51, 1.43, 43.91], [-4.1, 1.31, 42.95], [-1.17, -0.92, 42.14], [-3.54, 0.34, 41.44], [-1.77, 0.12, 40.65], [-2.7, -1.32, 39.8], [-2.41, 1.24, 39.23], [-4.15, 1.39, 38.39], [-1.12, -1.03, 37.52], [-3.5, 0.25, 36.99], [-1.77, 0.12, 36.12], [-2.7, -1.3, 35.24], [-2.42, 1.26, 34.71], [-4.15, 1.39, 33.84], [-1.12, -1.03, 32.96], [-3.5, 0.25, 32.44], [-1.77, 0.12, 31.57], [-2.7, -1.3, 30.69], [-2.42, 1.26, 30.16], [-4.17, 1.44, 29.28], [-1.15, -1.04, 28.49], [-3.69, 0.37, 27.74], [-1.69, 0.12, 27.13], [-2.8, -1.05, 26.11], [-2.23, 1.41, 25.95], [-3.88, 0.86, 25.6], [-0.63, 0.68, 24.23], [-7.83, -1.13, 43.91], [-3.55, 6.42, 42.95], [-6.49, -3.47, 42.14], [-8.86, -2.22, 41.44], [-7.09, -2.44, 40.65], [-2.14, 3.8, 39.8], [-7.73, -1.32, 39.23], [-3.6, 6.51, 38.39], [-6.44, -3.58, 37.52], [-2.95, 5.36, 36.99], [-7.09, -2.44, 36.12], [-2.14, 3.82, 35.24], [-7.74, -1.3, 34.71], [-3.6, 6.51, 33.84], [-6.44, -3.58, 32.96], [-2.95, 5.36, 32.44], [-7.09, -2.44, 31.57], [-2.14, 3.82, 30.69], [-7.74, -1.3, 30.16], [-3.58, 6.51, 29.27], [-6.5, -3.56, 28.42], [-2.99, 5.42, 27.7], [-7.06, -2.48, 26.9], [-2.26, 3.97, 25.73], [-7.74, -1.23, 25.45], [-9.49, -0.9, 24.85], [-6.23, -2.7, 24.48], [-5.72, -4.96, 43.91], [-1.44, 2.59, 42.95], [-8.6, 0.36, 42.14], [-6.75, -6.05, 41.44], [-4.99, -6.27, 40.65], [-0.04, -0.04, 39.8], [-5.63, -5.15, 39.23], [-1.49, 2.67, 38.39], [-8.54, 0.25, 37.52], [-0.84, 1.53, 36.99], [-4.98, -6.27, 36.12], [-0.04, -0.02, 35.24], [-5.63, -5.13, 34.71], [-1.49, 2.67, 33.84], [-8.54, 0.25, 32.96], [-0.84, 1.53, 32.44], [-4.98, -6.27, 31.57], [-0.04, -0.02, 30.69], [-5.63, -5.13, 30.16], [-1.51, 2.69, 29.28], [-8.53, 0.29, 28.48], [-6.63, -6.21, 28.09], [-4.96, -6.19, 27.12], [-10.03, -0.06, 26.36], [-5.77, -5.12, 25.85], [-7.58, -3.83, 23.81], [-7.99, 2.14, 24.3]], "largest_force_eV_per_A": 0.068}, "notes_on_the_results": {"warnings": ["The slab of B₄C carries a field, by which its levels are put 0.27 eV higher at the interface than in its middle. The values are less sure for that.", "Alone, the slab of B₄C has states deep in its gap, as a face that isn't fully reconstructed does. Its bare levels, the dipole and the work may therefore be far from a real surface's, and so may the line-up where the crystals hardly bond.", "The joined cell has next to no gap in r²SCAN, so the offsets depend on how the states there are filled.", "The joined cell has rearranged, moving an atom of H in MgH₂ by 2.0 Å, and another search could end elsewhere.", "The crystals have begun to react or mix, and the values include that. These atoms have lost at least half of their shortest bonds to their own crystal, and are bonded to the other: 3 H of MgH₂ (from Mg to B) and 1 Mg of MgH₂ (from H to C)."]}, "run_times": ["structure search with the learned potential PET-MAD and D3 (342 atoms): 1,900 s on 16 vCPUs (AMD EPYC).", "r²SCAN+rVV10 potentials and edges of a bulk crystal in our DFT code, 2 runs (6 to 15 atoms): 4 to 5 s each on 16 vCPUs (AMD EPYC).", "HSE06 band edges of a bulk crystal in our DFT code, 2 runs (6 to 15 atoms): 4 to 6 s each on 16 vCPUs (AMD EPYC).", "r²SCAN+rVV10 relaxation of a slab in our DFT code, 3 runs (162 to 342 atoms): 49 to 483 s each on 16 vCPUs (AMD EPYC).", "r²SCAN+rVV10 single point of a slab in our DFT code, 3 runs (162 to 342 atoms): 69 to 561 s each on 16 vCPUs (AMD EPYC, Intel Xeon)."]}